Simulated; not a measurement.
{"subject": "Diffusion of Hf along the (10-11)[1-210] symmetric tilt boundary of Ru (hcp)", "series": ["Solutes and the host's own atoms diffusing along the (10-11)[1-210] symmetric tilt boundary of Ru (hcp), in which the moving element changes", "Diffusion of Hf along grain boundaries of Ru (hcp), in which the boundary changes", "Diffusion of Hf along the (10-11)[1-210] symmetric tilt boundary of metals, in which the host changes"], "method": "Plane-wave PAW r²SCAN, at a cutoff of 450 eV, with no spin–orbit coupling, zero-point energy, tunnelling or entropy. The periodic cell has 140 sites and one defect, 8.3 Å from its images. Its size is fixed, as are the atoms at its second boundary, 14.4 Å away. The perfect crystal's cell has 96 sites, and meshes that are about as dense. A learned potential proposed the defect's forms and the hops between them, some of several atoms at once, within about 4.5 Å of the boundary. An optimiser of ours then relaxed on r²SCAN's forces the forms that might be lowest, and the forms and saddles of the lowest routes, aiming at 0.03 eV/Å, on 6 k-points and with a Gaussian smearing of 0.25 eV. Those runs had no spin. It passed by those of the host's hops that the potential, corrected by the case's DFT results, put about 0.3 eV or more under their route's top. Hops in which atoms pass from site to site in a ring round the cell were left out. Each relaxed hop was traced from end to end, in steps that move no atom by more than about 1 Å, so a short one may have no points but its ends and its top. No frequencies were calculated. Each energy is a single point on 29 k-points, with a search for lower electronic states, extrapolated from a smearing of 0.15 eV. There the program solves a few k-points and interpolates to the rest, and the search's trials take a coarser mesh. The other methods are such single points on r²SCAN's deciding structures, on 29 k-points, scaled to their own volume of Ru: PBEsol (360 eV, lengths × 0.9954) and RPBE (360 eV, lengths × 1.0116). Lengths, charges and moments are r²SCAN's. A route is a chain of hops that carries Hf on without end, at least partly along the named direction, and its migration barrier is its highest point over that defect's lowest form. A guest and its vacancy or extra atom travel together, within about half the cell's width, so routes on which they part are left out. Each activation energy counts from the lowest state in its own cell, so where the boundary binds the mover it can have a higher one than the crystal and still carry more. An activation energy adds the cost of forming that defect from the lowest state of Hf in the same cell, with the host's atoms taken from or given to the perfect crystal.", "known_errors": "In random cases without a gap, a second search, twice as hard and on another potential, changed the easiest direction's value by 0.03 eV on average (2% of the mean value), and by over 0.1 eV in 4 of 32, and the other direction's by 0.02 eV on average (1% of the mean value), and by over 0.1 eV in 3 of 32. In tests, mostly of metals' grain boundaries, a new search in a cell of about twice the area changed the easiest direction's value by 0.15 eV on average (8% of the mean value), and by over 0.1 eV in 7 of 12, and the other direction's by 0.13 eV on average (6% of the mean value), and by over 0.1 eV in 3 of 11. One ordered boundary or interface at 0 K isn't a real one, which is more disordered and has many routes.", "lab_check": "This sort missed its lab check, of activation energies in metals. Differences between guests in one metal were off by 0.41 eV, or 148% of their measured size. Differences between metals' self-diffusion were off by 0.50 eV, or 54% of their measured size. Most guests' measurements are of the triple product, which includes segregation, and were compared with the route's top over the guest in the perfect crystal. The median of three of our higher-energy boundaries stood for a polycrystal. Each was taken in its easiest direction, though a real polycrystal needs the harder ones too.", "clean_boundary": {"method": "r²SCAN", "crystal": "hcp", "disorientation_deg": 57.59, "energy_J_m2": 0.591, "excess_volume_A": 0.06, "work_of_separation_J_m2": 5.73, "roomiest_hole_radius_A": 1.89, "roomiest_hole_radius_in_the_bulk_A": 1.89, "repeat_in_coincidence_cells": 1, "found_by": "A search of 1,969 trials on interatomic potentials, ranked by the learned PET-MAD, varied the grains' slide, the boundary's number of atoms and its repeat, at the crystal's composition. r²SCAN relaxed the lowest candidates, and this is the lowest of those that ended soundly, or the simplest that ties with it."}, "in_the_perfect_crystal": [{"defect": "Hf on a site", "searched": {"PET-MAD": {"starts": 5, "forms": 1}, "r²SCAN": {"forms": 1}}, "forms": [{"form": "A", "Hf": {"neighbours_A": {"Ru": [2.71, 2.71, 2.71, 2.71, 2.71, 2.71, 2.76, 2.76, 2.76, 2.76, 2.76, 2.76]}, "next_atom_beyond_those_A": 3.77, "Voronoi_volume_A3": 14.4, "from_the_nearest_Ru_site_A": 0.0, "Bader_charge_e": 1.61}, "over_the_lowest_form_eV": {"r²SCAN": 0.0}}], "lowest_form_over_the_lowest_state_of_Hf_here_eV": {"r²SCAN": 0.0, "PBEsol": 0.0, "RPBE": 0.0}}, {"defect": "Hf in place of Ru, with one Ru vacancy", "searched": {"PET-MAD": {"starts": 40, "forms": 9, "paths": 36}, "r²SCAN": {"forms": 4, "paths": 3}}, "forms": [{"form": "A", "Hf": {"neighbours_A": {"Ru": [2.64, 2.65, 2.67, 2.67, 2.76, 2.76, 2.78, 2.84, 2.84, 2.85, 2.85]}, "next_atom_beyond_those_A": 3.61, "Voronoi_volume_A3": 16.2, "from_the_nearest_Ru_site_A": 0.22, "Bader_charge_e": 1.63}, "emptiest_Ru_site_before_it_was_emptied": {"neighbours_A": {"Ru": [2.64, 2.64, 2.64, 2.64, 2.64, 2.64, 2.7, 2.7, 2.7, 2.7, 2.7, 2.7]}, "next_atom_beyond_those_A": 3.78, "Voronoi_volume_A3": 13.5}, "nearest_atom_to_that_site_now_A": 2.42, "Hf_to_that_A": 2.42, "over_the_lowest_form_eV": {"r²SCAN": 0.0}}, {"form": "B", "Hf": {"neighbours_A": {"Ru": [2.65, 2.65, 2.68, 2.71, 2.71, 2.71, 2.78, 2.78, 2.83, 2.84, 2.95]}, "next_atom_beyond_those_A": 3.59, "Voronoi_volume_A3": 16.0, "from_the_nearest_Ru_site_A": 0.2, "Bader_charge_e": 1.62}, "emptiest_Ru_site_before_it_was_emptied": {"neighbours_A": {"Ru": [2.64, 2.64, 2.64, 2.64, 2.64, 2.64, 2.7, 2.7, 2.7, 2.7, 2.7, 2.7]}, "next_atom_beyond_those_A": 3.78, "Voronoi_volume_A3": 13.5}, "nearest_atom_to_that_site_now_A": 2.5, "Hf_to_that_A": 2.5, "over_the_lowest_form_eV": {"r²SCAN": 0.09}}, {"form": "C", "Hf": {"neighbours_A": {"Ru": [2.7, 2.7, 2.7, 2.7, 2.71, 2.71, 2.76, 2.76, 2.76, 2.76, 2.76, 2.76]}, "next_atom_beyond_those_A": 3.77, "Voronoi_volume_A3": 14.4, "from_the_nearest_Ru_site_A": 0.01, "Bader_charge_e": 1.61}, "emptiest_Ru_site_before_it_was_emptied": {"neighbours_A": {"Ru": [2.64, 2.64, 2.64, 2.64, 2.64, 2.64, 2.7, 2.7, 2.7, 2.7, 2.7, 2.7]}, "next_atom_beyond_those_A": 3.78, "Voronoi_volume_A3": 13.5}, "nearest_atom_to_that_site_now_A": 2.61, "Hf_to_that_A": 4.68, "over_the_lowest_form_eV": {"r²SCAN": 0.32}}], "lowest_form_over_the_lowest_state_of_Hf_here_eV": {"r²SCAN": 2.51, "PBEsol": 2.69, "RPBE": 2.34}, "main_hops": [{"hop": 1, "between_forms": ["B", "B"], "atoms_that_move_A": [["Hf", 2.3]], "Hf_at_the_top": {"neighbours_A": {"Ru": [2.47, 2.51, 2.51, 2.56, 2.92, 2.92, 2.93, 2.93]}, "next_atom_beyond_those_A": 3.5, "Voronoi_volume_A3": 17.7, "Bader_charge_e": 1.61}, "top_over_its_two_ends_eV": {"r²SCAN": [1.02, 1.02]}, "top_over_the_lowest_form_eV": {"r²SCAN": 1.11}}, {"hop": 2, "between_forms": ["B", "one that isn't listed"], "atoms_that_move_A": [["Ru", 2.64]], "Ru_at_the_top": {"neighbours_A": {"Ru": [2.4, 2.45, 2.45, 2.55, 2.8, 2.8, 2.89, 2.89]}, "next_atom_beyond_those_A": 3.36, "Voronoi_volume_A3": 16.8, "Bader_charge_e": 0.04}, "top_over_the_lowest_form_eV": {"r²SCAN": 2.29}}, {"hop": 3, "between_forms": ["B", "C"], "atoms_that_move_A": [["Ru", 2.61]], "Ru_at_the_top": {"neighbours_A": {"Ru": [2.39, 2.44, 2.44, 2.55, 2.81, 2.81, 2.82, 2.82]}, "next_atom_beyond_those_A": 3.48, "Voronoi_volume_A3": 16.7, "Bader_charge_e": 0.04}, "top_over_its_two_ends_eV": {"r²SCAN": [2.27, 2.04]}, "top_over_the_lowest_form_eV": {"r²SCAN": 2.36}}], "lowest_route_in_any_direction": {"hops_in_a_repeat": 6, "repeat_A": 2.7, "highest_hop": 3, "migration_barrier_eV": {"r²SCAN": 2.36, "PBEsol": 2.42, "RPBE": 2.16}}}, {"defect": "Hf as an interstitial, or on a site beside an interstitial Ru atom", "not_calculated": "The learned potential put this defect's forms, and any routes that it found, over 1 eV above another's."}], "at_the_boundary": [{"defect": "Hf on a site", "searched": {"PET-MAD": {"starts": 22, "forms": 6}, "r²SCAN": {"forms": 1}}, "forms": [{"form": "A", "Hf": {"height_A": 0.0, "neighbours_A": {"Ru": [2.67, 2.67, 2.67, 2.76, 2.76, 2.8, 2.8, 2.8, 2.8, 2.92, 2.92, 2.92, 2.92]}, "next_atom_beyond_those_A": 3.72, "Voronoi_volume_A3": 15.0, "from_the_nearest_Ru_site_A": 0.01, "Bader_charge_e": 1.64}, "over_the_lowest_form_eV": {"r²SCAN": 0.0}}], "lowest_form_over_the_lowest_state_of_Hf_here_eV": {"r²SCAN": 0.0, "PBEsol": 0.0, "RPBE": 0.0}}, {"defect": "Hf in place of Ru, with one Ru vacancy", "searched": {"PET-MAD": {"starts": 134, "forms": 106, "paths": 330}, "r²SCAN": {"forms": 13, "paths": 9, "further_tops_looked_at": 7}}, "forms": [{"form": "A", "Hf": {"height_A": 1.91, "neighbours_A": {"Ru": [2.68, 2.68, 2.73, 2.76, 2.76, 2.77, 2.77, 2.92, 2.92, 2.94, 2.94]}, "next_atom_beyond_those_A": 3.41, "Voronoi_volume_A3": 16.8, "from_the_nearest_Ru_site_A": 0.38, "Bader_charge_e": 1.67}, "emptiest_Ru_site_before_it_was_emptied": {"height_A": 0.0, "neighbours_A": {"Ru": [2.53, 2.53, 2.61, 2.61, 2.61, 2.61, 2.62, 2.62, 2.62, 2.7, 2.7]}, "next_atom_beyond_those_A": 3.7, "Voronoi_volume_A3": 13.0}, "nearest_atom_to_that_site_now_A": 2.15, "Hf_to_that_A": 2.15, "over_the_lowest_form_eV": {"r²SCAN": 0.0}}, {"form": "B", "Hf": {"height_A": 0.0, "neighbours_A": {"Ru": [2.73, 2.73, 2.73, 2.73, 2.77, 2.77, 2.81, 2.81, 2.99, 2.99, 2.99, 2.99]}, "next_atom_beyond_those_A": 3.55, "Voronoi_volume_A3": 16.7, "from_the_nearest_Ru_site_A": 0.17, "Bader_charge_e": 1.67}, "emptiest_Ru_site_before_it_was_emptied": {"height_A": 0.0, "neighbours_A": {"Ru": [2.53, 2.53, 2.61, 2.61, 2.61, 2.61, 2.62, 2.62, 2.62, 2.7, 2.7]}, "next_atom_beyond_those_A": 3.7, "Voronoi_volume_A3": 13.0}, "nearest_atom_to_that_site_now_A": 2.43, "Hf_to_that_A": 2.45, "over_the_lowest_form_eV": {"r²SCAN": 0.1}}, {"form": "C", "Hf": {"height_A": 2.21, "neighbours_A": {"Ru": [2.55, 2.66, 2.68, 2.71, 2.76, 2.77, 2.77, 2.78, 2.78, 2.8, 2.91, 2.92]}, "next_atom_beyond_those_A": 3.66, "Voronoi_volume_A3": 14.7, "from_the_nearest_Ru_site_A": 0.07, "Bader_charge_e": 1.6}, "emptiest_Ru_site_before_it_was_emptied": {"height_A": 0.0, "neighbours_A": {"Ru": [2.53, 2.53, 2.61, 2.61, 2.61, 2.61, 2.62, 2.62, 2.62, 2.7, 2.7]}, "next_atom_beyond_those_A": 3.7, "Voronoi_volume_A3": 13.0}, "nearest_atom_to_that_site_now_A": 2.38, "Hf_to_that_A": 3.66, "over_the_lowest_form_eV": {"r²SCAN": 0.69}}, {"form": "D", "Hf": {"height_A": 2.23, "neighbours_A": {"Ru": [2.55, 2.63, 2.66, 2.7, 2.72, 2.78, 2.88, 2.89, 2.92, 2.98, 3.02]}, "next_atom_beyond_those_A": 3.39, "Voronoi_volume_A3": 16.5, "from_the_nearest_Ru_site_A": 0.26, "Bader_charge_e": 1.63}, "emptiest_Ru_site_before_it_was_emptied": {"height_A": 2.28, "neighbours_A": {"Ru": [2.53, 2.61, 2.63, 2.63, 2.68, 2.68, 2.68, 2.68, 2.7, 2.7, 2.89, 2.89]}, "next_atom_beyond_those_A": 3.7, "Voronoi_volume_A3": 13.7}, "nearest_atom_to_that_site_now_A": 2.4, "Hf_to_that_A": 2.45, "over_the_lowest_form_eV": {"r²SCAN": 0.69}}, {"form": "E", "Hf": {"height_A": 2.22, "neighbours_A": {"Ru": [2.56, 2.66, 2.68, 2.7, 2.75, 2.77, 2.78, 2.78, 2.79, 2.79, 2.87, 2.9]}, "next_atom_beyond_those_A": 3.69, "Voronoi_volume_A3": 14.7, "from_the_nearest_Ru_site_A": 0.07, "Bader_charge_e": 1.61}, "emptiest_Ru_site_before_it_was_emptied": {"height_A": 0.0, "neighbours_A": {"Ru": [2.53, 2.53, 2.61, 2.61, 2.61, 2.61, 2.62, 2.62, 2.62, 2.7, 2.7]}, "next_atom_beyond_those_A": 3.7, "Voronoi_volume_A3": 13.0}, "nearest_atom_to_that_site_now_A": 2.43, "Hf_to_that_A": 4.55, "over_the_lowest_form_eV": {"r²SCAN": 0.73}}, {"form": "F", "Hf": {"height_A": 1.95, "neighbours_A": {"Ru": [2.63, 2.69, 2.7, 2.7, 2.7, 2.71, 2.73, 2.77, 2.82, 2.83, 2.87]}, "next_atom_beyond_those_A": 3.66, "Voronoi_volume_A3": 15.7, "from_the_nearest_Ru_site_A": 0.11, "Bader_charge_e": 1.6}, "emptiest_Ru_site_before_it_was_emptied": {"height_A": 2.28, "neighbours_A": {"Ru": [2.53, 2.61, 2.63, 2.63, 2.68, 2.68, 2.68, 2.68, 2.7, 2.7, 2.89, 2.89]}, "next_atom_beyond_those_A": 3.7, "Voronoi_volume_A3": 13.7}, "nearest_atom_to_that_site_now_A": 2.46, "Hf_to_that_A": 2.62, "over_the_lowest_form_eV": {"r²SCAN": 1.04}}, {"form": "G", "Hf": {"height_A": 2.22, "neighbours_A": {"Ru": [2.52, 2.67, 2.72, 2.74, 2.75, 2.76, 2.76, 2.78, 2.82, 2.9, 2.96]}, "next_atom_beyond_those_A": 3.48, "Voronoi_volume_A3": 16.0, "from_the_nearest_Ru_site_A": 0.14, "Bader_charge_e": 1.62}, "emptiest_Ru_site_before_it_was_emptied": {"height_A": 1.88, "neighbours_A": {"Ru": [2.61, 2.61, 2.61, 2.67, 2.68, 2.68, 2.7, 2.7, 2.72, 2.72, 2.72, 2.72]}, "next_atom_beyond_those_A": 3.76, "Voronoi_volume_A3": 13.6}, "nearest_atom_to_that_site_now_A": 2.47, "Hf_to_that_A": 2.56, "over_the_lowest_form_eV": {"r²SCAN": 1.05}}, {"form": "H", "Hf": {"height_A": 2.22, "neighbours_A": {"Ru": [2.57, 2.65, 2.7, 2.71, 2.76, 2.76, 2.78, 2.79, 2.79, 2.8, 2.9, 2.91]}, "next_atom_beyond_those_A": 3.67, "Voronoi_volume_A3": 14.8, "from_the_nearest_Ru_site_A": 0.07, "Bader_charge_e": 1.61}, "emptiest_Ru_site_before_it_was_emptied": {"height_A": 1.88, "neighbours_A": {"Ru": [2.61, 2.61, 2.61, 2.67, 2.68, 2.68, 2.7, 2.7, 2.72, 2.72, 2.72, 2.72]}, "next_atom_beyond_those_A": 3.76, "Voronoi_volume_A3": 13.6}, "nearest_atom_to_that_site_now_A": 2.5, "Hf_to_that_A": 3.73, "over_the_lowest_form_eV": {"r²SCAN": 1.2}}], "lowest_form_over_the_lowest_state_of_Hf_here_eV": {"r²SCAN": 1.66, "PBEsol": 1.83, "RPBE": 1.58}, "main_hops": [{"hop": 1, "between_forms": ["D", "D"], "atoms_that_move_A": [["Hf", 2.2]], "Hf_at_the_top": {"height_A": 2.12, "neighbours_A": {"Ru": [2.51, 2.61, 2.61, 2.61, 2.75, 2.75, 2.84, 2.84]}, "next_atom_beyond_those_A": 3.49, "Voronoi_volume_A3": 17.8, "Bader_charge_e": 1.62}, "top_over_its_two_ends_eV": {"r²SCAN": [0.82, 0.82]}, "top_over_the_lowest_form_eV": {"r²SCAN": 1.51}}, {"hop": 2, "between_forms": ["F", "G"], "atoms_that_move_A": [["Hf", 2.49]], "Hf_at_the_top": {"height_A": 2.18, "neighbours_A": {"Ru": [2.43, 2.46, 2.53, 2.56]}, "next_atom_beyond_those_A": 2.89, "Voronoi_volume_A3": 17.9, "Bader_charge_e": 1.57}, "top_over_its_two_ends_eV": {"r²SCAN": [1.04, 1.04]}, "top_over_the_lowest_form_eV": {"r²SCAN": 2.08}}, {"hop": 3, "between_forms": ["C", "D"], "atoms_that_move_A": [["Ru", 2.26]], "Ru_at_the_top": {"height_A": 1.04, "neighbours_A": {"Ru": [2.5, 2.5, 2.56, 2.6, 2.78, 2.87, 2.93, 2.97], "Hf": [2.94]}, "next_atom_beyond_those_A": 3.24, "Voronoi_volume_A3": 16.9, "Bader_charge_e": -0.05, "moment_muB": 0.59}, "top_over_its_two_ends_eV": {"r²SCAN": [1.4, 1.4]}, "top_over_the_lowest_form_eV": {"r²SCAN": 2.09}}, {"hop": 4, "between_forms": ["H", "E"], "atoms_that_move_A": [["Ru", 2.48]], "Ru_at_the_top": {"height_A": 0.75, "neighbours_A": {"Ru": [2.39, 2.44, 2.49, 2.5, 2.75, 2.85, 2.9, 2.92]}, "next_atom_beyond_those_A": 3.4, "Voronoi_volume_A3": 16.7, "Bader_charge_e": 0.06}, "top_over_its_two_ends_eV": {"r²SCAN": [1.71, 2.18]}, "top_over_the_lowest_form_eV": {"r²SCAN": 2.91}}], "lowest_route_along_[1-210]": {"hops_in_a_repeat": 5, "repeat_A": {"[1-210]": 2.7, "[10-1-2]": 0.0}, "highest_hop": 3, "migration_barrier_eV": {"r²SCAN": 2.09, "PBEsol": 2.14, "RPBE": 1.92}}, "lowest_route_along_[10-1-2]": {"hops_in_a_repeat": 12, "repeat_A": {"[1-210]": 1.35, "[10-1-2]": 4.86}, "highest_hop": 4, "migration_barrier_eV": {"r²SCAN": 2.91, "PBEsol": 3.01, "RPBE": 2.7}}}, {"defect": "Hf as an interstitial, or on a site beside an interstitial Ru atom", "not_calculated": "The learned potential put this defect's forms, and any routes that it found, over 1 eV above another's."}], "result": {"in the perfect crystal": {"carried_in_r²SCAN_by": "Hf in place of Ru, with one Ru vacancy", "activation_energy_eV": {"r²SCAN": 4.86, "PBEsol": 5.12, "RPBE": 4.51}}, "along [1-210]": {"carried_in_r²SCAN_by": "Hf in place of Ru, with one Ru vacancy", "activation_energy_eV": {"r²SCAN": 3.75, "PBEsol": 3.97, "RPBE": 3.5}}, "along [10-1-2]": {"carried_in_r²SCAN_by": "Hf in place of Ru, with one Ru vacancy", "activation_energy_eV": {"r²SCAN": 4.57, "PBEsol": 4.84, "RPBE": 4.27}}, "segregation_energy_eV_negative_if_bound": {"r²SCAN": -0.52, "PBEsol": -0.56, "RPBE": -0.5}, "easiest_top_over_the_lowest_state_in_the_perfect_crystal_eV": {"r²SCAN": 3.23, "PBEsol": 3.41, "RPBE": 3.0}, "easiest_direction_less_the_perfect_crystal_eV": {"r²SCAN": -1.11, "PBEsol": -1.15, "RPBE": -1.01}, "agreement": "The methods agree on the sign. In r²SCAN, PBEsol and RPBE the activation energy is lower along the boundary. They span 0.14 eV, or 12% of the largest.", "with_the_segregation_energy_counted": {"about": "That difference plus the segregation energy is the change in the activation energy of the flux of Hf, while it's dilute and in equilibrium with the perfect crystal. A strongly bound one soon fills its sites, and then gains less.", "easiest_direction_less_the_perfect_crystal_eV": {"r²SCAN": -1.63, "PBEsol": -1.71, "RPBE": -1.51}, "agreement": "The methods agree on the sign. In r²SCAN, PBEsol and RPBE that flux has a lower activation energy along the boundary. They span 0.20 eV, or 12% of the largest."}, "log10_rates": {"about": "The common logarithm of (kT/h) exp(−E/kT), per second, with that activation energy as E. The prefactor is assumed, and entropies and correlation are left out, so it may be off by a few powers of ten.", "at_100_C": {"easiest direction": {"r²SCAN": -37.8, "PBEsol": -40.7, "RPBE": -34.4, "spread": 6.3}, "perfect crystal": {"r²SCAN": -52.7, "PBEsol": -56.3, "RPBE": -48.0, "spread": 8.3}}, "at_400_C": {"easiest direction": {"r²SCAN": -14.9, "PBEsol": -16.6, "RPBE": -13.1, "spread": 3.5}, "perfect crystal": {"r²SCAN": -23.2, "PBEsol": -25.2, "RPBE": -20.6, "spread": 4.6}}}}, "structures": {"of": "Hf in place of Ru, with one Ru vacancy, at the boundary, relaxed in r²SCAN", "cell_A": [[6.7603, -4.8633, 0.0], [6.7603, 4.8633, 0.0], [0.0, 0.0, 28.8611]], "boundary_at_z_A": 14.43, "symbols": "Ru Ru Ru Ru Ru Ru Ru Ru Ru Ru Ru Ru Ru Ru Ru Ru Ru Ru Ru Ru Ru Ru Ru Ru Ru Ru Ru Ru Ru Ru Ru Ru Ru Ru Ru Ru Ru Ru Ru Ru Ru Ru Ru Ru Ru Ru Ru Ru Ru Ru Ru Ru Ru Ru Ru Ru Ru Ru Ru Ru Ru Ru Ru Ru Ru Ru Ru Ru Ru Ru Ru Ru Ru Ru Ru Ru Ru Ru Ru Ru Ru Ru Ru Ru Ru Ru Ru Ru Ru Ru Ru Ru Ru Ru Ru Ru Ru Ru Ru Ru Ru Ru Ru Ru Ru Ru Ru Ru Ru Ru Ru Ru Ru Ru Ru Ru Ru Ru Ru Ru Ru Ru Ru Ru Ru Ru Ru Ru Ru Ru Ru Ru Ru Ru Ru Ru Ru Ru Hf", "lowest_form_A": [[2.03, 2.2, 0.0], [0.68, 4.43, 0.0], [0.68, 0.77, 1.88], [0.68, 0.77, 26.98], [4.73, 2.2, 0.0], [3.38, 4.43, 0.0], [3.38, 0.77, 1.88], [3.38, 0.77, 26.98], [7.44, 2.2, 0.0], [6.08, 4.43, 0.0], [6.08, 0.77, 1.88], [6.08, 0.77, 26.98], [10.14, 2.2, 0.0], [8.79, 4.43, 0.0], [8.79, 0.77, 1.88], [8.79, 0.77, 26.98], [12.84, 2.2, 0.0], [11.49, 4.43, 0.0], [11.49, 0.77, 1.88], [11.49, 0.77, 26.98], [0.67, 3.34, 2.28], [2.03, 1.85, 3.98], [-0.68, 4.46, 4.3], [0.68, 2.97, 6.03], [2.03, 0.73, 6.37], [-0.68, 4.1, 8.07], [0.67, 1.86, 8.44], [2.02, 0.36, 10.12], [-0.68, 2.98, 10.47], [0.67, 4.13, 12.56], [-0.67, 2.71, 14.55], [0.67, 4.11, 16.31], [0.67, 1.52, 16.61], [-0.67, 3.0, 18.39], [2.02, 0.39, 18.73], [0.67, 1.87, 20.43], [-0.68, 4.12, 20.79], [2.03, 0.75, 22.5], [0.68, 2.99, 22.84], [-0.68, 4.48, 24.56], [2.03, 1.86, 24.88], [0.68, 3.35, 26.58], [3.38, 3.34, 2.28], [4.73, 1.85, 3.98], [2.03, 4.46, 4.3], [3.38, 2.98, 6.02], [4.73, 0.73, 6.37], [2.02, 4.1, 8.06], [3.37, 1.86, 8.42], [4.72, 0.37, 10.14], [2.02, 2.98, 10.47], [3.41, 1.49, 12.17], [3.36, 4.07, 12.55], [2.02, 2.71, 14.55], [3.32, 0.42, 14.42], [3.39, 4.13, 16.34], [3.36, 1.51, 16.69], [2.02, 3.0, 18.39], [4.73, 0.39, 18.73], [3.38, 1.88, 20.44], [2.03, 4.12, 20.79], [4.73, 0.75, 22.49], [3.38, 2.99, 22.84], [2.03, 4.48, 24.56], [4.73, 1.86, 24.88], [3.38, 3.35, 26.58], [6.08, 3.34, 2.28], [7.44, 1.85, 3.98], [4.73, 4.47, 4.3], [6.08, 2.98, 6.02], [7.43, 0.73, 6.37], [4.73, 4.1, 8.09], [6.08, 1.85, 8.42], [7.43, 0.34, 10.14], [4.75, 2.98, 10.48], [6.09, 1.45, 12.14], [6.04, 3.98, 12.55], [4.71, 2.67, 14.46], [6.05, 0.45, 14.44], [6.09, 4.11, 16.32], [6.08, 1.53, 16.71], [4.74, 3.02, 18.38], [7.43, 0.39, 18.73], [6.08, 1.88, 20.45], [4.73, 4.12, 20.78], [7.43, 0.75, 22.49], [6.08, 2.99, 22.84], [4.73, 4.48, 24.56], [7.44, 1.86, 24.88], [6.08, 3.35, 26.58], [8.79, 3.34, 2.28], [10.14, 1.85, 3.98], [7.44, 4.47, 4.3], [8.79, 2.98, 6.02], [10.14, 0.73, 6.37], [7.44, 4.1, 8.08], [8.79, 1.85, 8.42], [10.15, 0.37, 10.14], [7.43, 3.0, 10.47], [8.78, 1.45, 12.14], [8.82, 3.98, 12.55], [7.43, 2.68, 14.42], [8.82, 0.45, 14.44], [8.77, 4.11, 16.32], [8.78, 1.53, 16.71], [7.43, 3.0, 18.41], [10.13, 0.39, 18.73], [8.78, 1.88, 20.45], [7.43, 4.13, 20.8], [10.14, 0.75, 22.49], [8.79, 2.99, 22.84], [7.44, 4.48, 24.56], [10.14, 1.86, 24.88], [8.79, 3.35, 26.58], [11.49, 3.34, 2.28], [12.84, 1.85, 3.98], [10.14, 4.47, 4.3], [11.49, 2.98, 6.02], [12.84, 0.73, 6.37], [10.14, 4.1, 8.09], [11.49, 1.86, 8.42], [12.85, 0.36, 10.12], [10.12, 2.98, 10.48], [11.45, 1.49, 12.17], [11.5, 4.07, 12.55], [10.16, 2.66, 14.46], [11.55, 0.42, 14.42], [11.47, 4.13, 16.34], [11.5, 1.51, 16.69], [10.12, 3.03, 18.38], [12.85, 0.39, 18.73], [11.49, 1.88, 20.44], [10.14, 4.12, 20.78], [12.84, 0.75, 22.5], [11.49, 2.99, 22.84], [10.14, 4.48, 24.56], [12.84, 1.86, 24.88], [11.49, 3.35, 26.58], [0.67, 1.4, 12.52]], "top_of_the_easiest_route_A": [[2.03, 2.2, 0.0], [0.68, 4.43, 0.0], [0.68, 0.77, 1.88], [0.68, 0.77, 26.98], [4.73, 2.2, 0.0], [3.38, 4.43, 0.0], [3.38, 0.77, 1.88], [3.38, 0.77, 26.98], [7.44, 2.2, 0.0], [6.08, 4.43, 0.0], [6.08, 0.77, 1.88], [6.08, 0.77, 26.98], [10.14, 2.2, 0.0], [8.79, 4.43, 0.0], [8.79, 0.77, 1.88], [8.79, 0.77, 26.98], [12.84, 2.2, 0.0], [11.49, 4.43, 0.0], [11.49, 0.77, 1.88], [11.49, 0.77, 26.98], [0.67, 3.34, 2.28], [2.02, 1.85, 3.97], [-0.68, 4.46, 4.3], [0.67, 2.97, 6.02], [2.02, 0.73, 6.36], [-0.7, 4.11, 8.07], [0.67, 1.84, 8.42], [2.04, 0.32, 10.09], [-0.71, 2.98, 10.44], [0.66, 4.17, 12.56], [-0.67, 2.68, 14.54], [0.76, 0.4, 14.46], [0.66, 4.15, 16.35], [0.69, 1.53, 16.72], [-0.69, 3.04, 18.39], [2.04, 0.4, 18.74], [0.68, 1.89, 20.45], [-0.68, 4.13, 20.79], [2.03, 0.76, 22.5], [0.68, 3.0, 22.85], [-0.68, 4.48, 24.57], [2.03, 1.86, 24.89], [0.68, 3.35, 26.58], [3.38, 3.34, 2.28], [4.73, 1.85, 3.97], [2.03, 4.46, 4.3], [3.38, 2.97, 6.02], [4.73, 0.74, 6.35], [2.01, 4.1, 8.04], [3.37, 1.85, 8.41], [4.71, 0.36, 10.13], [2.07, 3.02, 10.37], [3.47, 0.98, 13.39], [3.34, 3.8, 12.6], [2.02, 2.76, 14.63], [3.39, 4.15, 16.36], [3.38, 1.52, 16.59], [2.04, 3.0, 18.4], [4.73, 0.4, 18.74], [3.38, 1.88, 20.45], [2.03, 4.13, 20.8], [4.74, 0.76, 22.5], [3.38, 3.0, 22.85], [2.03, 4.48, 24.57], [4.73, 1.86, 24.89], [3.38, 3.35, 26.58], [6.08, 3.34, 2.28], [7.44, 1.85, 3.98], [4.73, 4.46, 4.3], [6.08, 2.97, 6.01], [7.42, 0.72, 6.37], [4.73, 4.1, 8.07], [6.08, 1.85, 8.41], [7.42, 0.35, 10.14], [4.7, 2.96, 10.48], [6.01, 1.47, 12.15], [6.06, 4.02, 12.57], [4.74, 2.78, 14.58], [6.0, 0.43, 14.42], [6.11, 4.15, 16.36], [6.08, 1.53, 16.72], [4.73, 3.0, 18.39], [7.44, 0.4, 18.74], [6.09, 1.89, 20.45], [4.74, 4.13, 20.79], [7.44, 0.76, 22.5], [6.09, 3.0, 22.85], [4.73, 4.48, 24.57], [7.44, 1.86, 24.89], [6.08, 3.35, 26.58], [8.79, 3.34, 2.28], [10.14, 1.85, 3.98], [7.43, 4.46, 4.3], [8.78, 2.97, 6.01], [10.14, 0.72, 6.36], [7.44, 4.08, 8.09], [8.79, 1.84, 8.41], [10.15, 0.35, 10.15], [7.44, 2.97, 10.48], [8.8, 1.43, 12.13], [8.77, 3.92, 12.55], [7.43, 2.66, 14.44], [8.8, 0.44, 14.43], [8.8, 4.11, 16.35], [8.79, 1.54, 16.72], [7.46, 3.04, 18.39], [10.14, 0.4, 18.75], [8.79, 1.89, 20.46], [7.44, 4.13, 20.79], [10.14, 0.76, 22.5], [8.79, 3.0, 22.85], [7.44, 4.48, 24.57], [10.14, 1.86, 24.88], [8.79, 3.35, 26.59], [11.49, 3.34, 2.28], [12.84, 1.84, 3.97], [10.14, 4.46, 4.3], [11.49, 2.98, 6.01], [12.84, 0.73, 6.36], [10.14, 4.08, 8.06], [11.49, 1.84, 8.41], [12.82, 0.32, 10.11], [10.14, 2.97, 10.46], [11.45, 1.41, 12.14], [11.56, 3.91, 12.54], [10.16, 2.7, 14.44], [11.51, 0.44, 14.42], [11.48, 4.12, 16.34], [11.5, 1.54, 16.71], [10.14, 3.02, 18.42], [12.84, 0.41, 18.74], [11.49, 1.89, 20.46], [10.14, 4.13, 20.8], [12.85, 0.76, 22.5], [11.5, 3.0, 22.85], [10.14, 4.48, 24.57], [12.84, 1.86, 24.89], [11.49, 3.35, 26.58], [0.84, 1.55, 12.19]]}, "run_times": ["search for forms and paths on the learned potential PET-MAD, 14 runs (95 to 140 atoms): 2 to 2,318 s each on 8 vCPUs (AMD EPYC, Intel Xeon).", "search for forms and paths on the learned potential PET-MAD, 2 runs (139 to 141 atoms): 659 to 3,784 s each on 16 vCPUs (Intel Xeon).", "force constants on the learned potential PET-MAD, from which DFT's optimiser starts, 8 runs (139 to 140 atoms): 36 to 231 s each on 8 vCPUs (AMD EPYC, Intel Xeon).", "r²SCAN relaxations of forms, paths and saddles in the DFT code, 9 runs (139 to 140 atoms): 13 to 93 s each on one H100.", "r²SCAN single point, with a search for lower electronic states, in the DFT code, 13 runs (139 to 140 atoms): 47 to 67 s each on one H100.", "PBEsol stresses of the perfect crystal, for its lattice, in the DFT code (2 atoms): 13 s on 16 vCPUs (AMD EPYC).", "PBEsol single point, with a search for lower electronic states, in the DFT code, 4 runs (139 to 140 atoms): 22 to 24 s each on one H100.", "RPBE stresses of the perfect crystal, for its lattice, in the DFT code (2 atoms): 13 s on 16 vCPUs (AMD EPYC).", "RPBE single point, with a search for lower electronic states, in the DFT code, 4 runs (139 to 140 atoms): 24 to 33 s each on one H100.", "r²SCAN single point, with a search for lower electronic states, in the DFT code (140 atoms): 725 s on 16 vCPUs (AMD EPYC).", "PBEsol single point, with a search for lower electronic states, in the DFT code (140 atoms): 348 s on 16 vCPUs (AMD EPYC).", "RPBE single point, with a search for lower electronic states, in the DFT code (140 atoms): 343 s on 16 vCPUs (AMD EPYC).", "r²SCAN relaxations of forms, paths and saddles in the DFT code, 8 runs (95 to 96 atoms): 336 to 754 s each on 8 vCPUs (AMD EPYC 9755).", "r²SCAN single point, with a search for lower electronic states, in the DFT code, 8 runs (95 to 96 atoms): 676 to 1,179 s each on 8 vCPUs (AMD EPYC, AMD EPYC 9755).", "PBEsol single point, with a search for lower electronic states, in the DFT code, 4 runs (95 to 96 atoms): 238 to 477 s each on 8 vCPUs (AMD EPYC, AMD EPYC 9755).", "RPBE single point, with a search for lower electronic states, in the DFT code, 4 runs (95 to 96 atoms): 251 to 551 s each on 8 vCPUs (AMD EPYC, AMD EPYC 9755)."]}